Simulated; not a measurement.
{"material": "Pbcn W₂C(101) on R-3m TlBiS₂(0001)", "family": "metals on semiconductors and insulators", "design": {"substrate": "TlBiS2", "film": "W2C", "fit": 1}, "method": "One abrupt interface between two stoichiometric slabs in vacuum, at 0 K, with the film strained to the substrate. Indices are on the axes of each space group's standard setting. Each crystal was relaxed beforehand in r²SCAN+rVV10 in VASP. The learned potential PET-MAD ranked its faces and endings, and with D3 chose the arrangement, and but for magnetic metals and some other magnets set the film's thinning and inner displacements and each slab's far face, which DFT holds as they are. r²SCAN+rVV10 in our DFT code (PAW, 480 eV, dipole correction) relaxed up to 6 Å on each side of the interface, and the same atoms of each slab alone, for up to three pairs of endings. The values are those of the pair with the highest work of separation less the cost of its two cuts, which is the potential's less what the bare slabs gain in DFT. Band edges are those of the unstrained bulk crystals in HSE06, plus any spin–orbit shift, lined up by the atoms' potentials in each slab's middle, and followed to the interface along any field there. The spin–orbit shifts of TlBiS₂ are HSE06's own, on that build. They're how far the whole zone's edges move, against the mean potential, when the coupling is turned on.", "check_against_measurements": {"summary": "The barriers were compared with published measurements on 249 pairs, whatever face was measured and with a pair's two barriers related by its measured gap, and were 0.45 eV off for electrons and 0.53 for holes (root mean square), with the largest misses on wide gaps. Their differences between two substrates under one metal beat predicting none, though for electrons only narrowly without the gaps of over 5 eV, but those between two metals on one substrate didn't: they were 0.44 eV off against 0.38, though 70% of those measured at 0.2 eV or more had the right sign. The works were compared with those of 62 pairs, mostly from liquid drops on ceramics or glass and then raised by 28% (the median by which the solid metals' calculated surface energies exceed their liquids' measured surface tensions), and were 0.76 J/m² too high on average, most of all on nitrides, SiC and diamond, and their differences were worse than predicting none (1.04 against 0.54 J/m²). The dipole is unchecked. Where two metals' barriers were calculated to differ by 0.65 eV or more, the measured difference was typically a third of that, so a ranking of metals is the calculation's, and may not hold in real contacts. The 25 electron barriers that were calculated at 0.6 eV or less, with 1.5 eV or more for holes, were 0.5 eV too low on average. About a fifth of the library was added after this comparison: most of its magnets, ordered alloys and semimetals, every crystal of over 24 atoms, and those with Pr, Nd or a noble gas. Eleven electron barriers with those metals, seven of them Cr's, were then 0.77 eV off, or 0.43 without Cr on BN, which was 2.2 eV too low. Three more were stopped unfinished.", "properties": {"electron barrier": {"bar": "missed, with an error in a change of substrate of 0.63 eV, against a bar of 0.40 and 1.31 for predicting no change", "least_change_taken_as_resolved": "0.65 eV"}, "hole barrier": {"bar": "missed, with an error in a change of substrate of 0.80 eV, against a bar of 0.40 and 1.71 for predicting no change", "least_change_taken_as_resolved": "0.8 eV"}}, "failed": {"a barrier's change between two metals on one substrate": "an error of 0.44 eV, against a bar of 0.40 and 0.38 for predicting no change", "work of separation": "an error in a change of 1.04 J/m², against a bar of 0.45 and 0.54 for predicting no change"}}, "known_limit": "Against measurements of liquid metals on crystals with a gap, this method's works of separation did worse than predicting no change. They are those of ideal, clean faces, and can be many times the measured ones, above all on diamond, SiC and nitrides. Our DFT code often warns that a k-mesh, which is shifted off Γ, lacks the crystal's symmetry. For 107 bulk crystals with that warning, the HSE06 gaps were within 0.1 eV of VASP's. Its effect on the slabs is untested.", "warnings": ["Nothing tests how far the two crystals would react in time, or whether this interface could be grown. Other faces, endings or oxygen contents can give very different values."], "caution": "Some of these results are doubtful; see the notes after them.", "substrate": {"formula": "TlBiS2", "space_group": "R-3m", "lattice_lengths_A": [4.101, 4.101, 22.053], "face": "(0001)", "cells_in_the_ending": 2, "outer_planes_before_relaxing": "Tl, S₂ at 2.1 Å", "on_the_relaxed_bare_face": "each element's outermost atom lies at a depth of 0.0 Å for Tl, 1.8 Å for S and 3.3 Å for Bi", "hse06_gap_eV": 0.23, "r2scan_rvv10_gap_without_spin_orbit_coupling_eV": 0.58, "spin_orbit_coupling_included": true, "bare_ionisation_energy_eV": 4.28, "bare_electron_affinity_eV": 4.05}, "film": {"formula": "W2C", "space_group": "Pbcn", "lattice_lengths_A": [4.705, 6.063, 5.194], "face": "(101)", "cells_in_the_ending": 1, "outer_planes_before_relaxing": "W, W₂ at 1.2 Å, WC₂ at 1.5 Å, W at 1.7 Å (the cut goes through a plane of W₂, and leaves it partly filled, with W)", "on_the_relaxed_bare_face": "each element's outermost atom lies at a depth of 0.0 Å for W and 0.7 Å for C", "note": "The lattice lengths are the unstrained crystal's, and the bare levels the strained film's.", "bare_work_function_eV": 4.27}, "fit": "2 cells of W₂C(101) on 6 of TlBiS₂(0001), with [10-1] along [1-100], in 87.4 Å² and 156 atoms; the film is strained by +1.5% and +1.3% in the plane and −0.9% along its normal", "values": {"electron_barrier_eV": null, "hole_barrier_eV": null, "work_of_separation_J_per_m2": 1.95, "shortest_distance_across_A": 2.35, "interface_dipole_eV": null}, "standard_errors": {"electron_barrier_eV": null, "hole_barrier_eV": null, "interface_dipole_eV": null}, "definitions": {"electron_barrier_eV": "The substrate's conduction edge less the Fermi level.", "hole_barrier_eV": "The Fermi level less the substrate's valence edge.", "work_of_separation_J_per_m2": "The energy to part the interface into two relaxed slabs, with the film still strained.", "shortest_distance_across_A": "The shortest distance between an atom of the substrate and one of the film.", "interface_dipole_eV": "How far joining raises the film's levels against the substrate's, from where a common vacuum level puts them.", "standard_errors": "Rough allowances for tied endings, a field in a slab, charge in r²SCAN's bands or a semimetal's gap on the k-mesh. They aren't statistical, and leave out the method's own error."}, "search": ["the learned potential PET-MAD, with D3's dispersion, relaxed 48 placings of 3 pairs of endings, and has a work of separation of 1.93 J/m² for this one", "TlBiS₂(0001) is made neutral by a partly filled outer plane, and ends, before relaxing and in 2 cells of its face, in Tl, S₂ at 2.1 Å", "W₂C ends, before relaxing and in one cell of its face, in W, W₂ at 1.2 Å, WC₂ at 1.5 Å, W at 1.7 Å (the cut goes through a plane of W₂, and leaves it partly filled, with W)"], "other_endings": null, "bonding": "shortest distance across 2.35 Å (W–S, the film's atom first); contacts within 1.17 times their covalent radii and 0.7 Å of both atoms' shortest: W–S 9.2 per nm² at 2.35–2.60 Å, W–Tl 6.9 per nm² at 2.77–3.06 Å", "structure": {"cell_A": [[-6.151, -3.551, 0.0], [6.151, -10.653, 0.0], [0.0, 0.0, 48.0]], "symbols": "Tl S S Bi Bi S S Tl Tl S S Bi Bi S S Tl Tl S S Bi Bi S S Tl Tl S S Bi Bi S S Tl Tl S S Bi Bi S S Tl Tl S S Bi Bi S S Tl Tl S S Bi Bi S S Tl Tl S S Bi Bi S S Tl Tl S S Bi Bi S S Tl W C C W W W W C C W W W W C C W W W W C C W W W W C C W W W W C C W W W W C C W W W W C C W W W W C C W W W W C C W W W W C C W W W W C C W W W W C C W W W W C C W W W", "substrate_atoms": 72, "positions_from_the_learned_potential_A": [[-0.05, -7.13, 7.02], [-2.0, -8.25, 8.91], [-0.07, -4.77, 8.86], [2.04, -5.92, 10.45], [-2.07, -5.92, 10.44], [0.07, -7.06, 12.04], [1.98, -3.59, 12.0], [-0.0, -4.73, 14.13], [-2.05, -8.29, 14.13], [-2.05, -5.92, 16.24], [2.05, -5.92, 16.24], [-4.1, -7.1, 17.81], [-0.0, -7.1, 17.81], [0.0, -4.73, 19.38], [-2.05, -8.29, 19.38], [2.05, -5.92, 21.48], [-2.05, -5.92, 21.48], [0.02, -7.11, 23.83], [-3.87, -7.04, 23.64], [-2.01, -8.33, 25.07], [-0.51, -3.51, 25.98], [3.67, -6.58, 28.03], [-2.36, -6.8, 27.29], [0.64, -6.25, 27.44], [-2.1, -3.58, 7.02], [-4.05, -4.7, 8.91], [4.03, -11.87, 8.86], [-0.01, -2.37, 10.45], [2.03, -13.03, 10.44], [-1.99, -3.51, 12.04], [6.08, -10.69, 12.0], [-2.05, -1.18, 14.13], [-4.1, -4.73, 14.13], [-4.1, -2.37, 16.24], [-0.0, -2.37, 16.24], [-6.15, -3.55, 17.81], [-2.05, -3.55, 17.81], [-2.05, -1.18, 19.38], [-4.1, -4.73, 19.38], [-0.0, -2.37, 21.48], [-4.1, -2.37, 21.48], [-2.29, -3.49, 23.86], [-0.0, -0.14, 23.91], [-4.14, -4.85, 25.16], [4.07, -11.65, 25.86], [0.69, -2.77, 28.48], [1.86, -12.93, 26.99], [-2.21, -4.18, 28.42], [2.0, -10.69, 7.02], [0.05, -11.8, 8.91], [1.98, -8.32, 8.86], [4.09, -9.47, 10.45], [-0.02, -9.48, 10.44], [2.12, -10.61, 12.04], [4.03, -7.14, 12.0], [2.05, -8.29, 14.13], [-0.0, -11.84, 14.13], [-0.0, -9.47, 16.24], [4.1, -9.47, 16.24], [-2.05, -10.65, 17.81], [2.05, -10.65, 17.81], [2.05, -8.29, 19.38], [0.0, -11.84, 19.38], [4.1, -9.47, 21.48], [-0.0, -9.47, 21.48], [1.85, -10.72, 23.6], [-1.99, -10.68, 23.42], [0.01, -11.85, 25.26], [2.02, -8.42, 24.88], [4.86, -9.82, 27.8], [0.26, -9.47, 26.57], [1.69, -9.39, 28.75], [-0.28, -12.31, 40.75], [1.72, -12.66, 40.98], [4.01, -9.65, 40.82], [2.32, -10.73, 40.43], [-2.65, -2.69, 40.28], [4.86, -11.11, 39.41], [0.29, -3.0, 39.28], [-5.41, -4.54, 39.2], [-1.55, -4.08, 39.08], [-3.42, -5.16, 38.9], [1.21, -13.18, 38.85], [-2.17, -2.67, 37.66], [2.43, -10.67, 37.61], [4.47, -11.26, 37.37], [0.59, -11.69, 37.39], [4.91, -9.19, 37.11], [0.33, -1.2, 37.04], [1.47, -12.99, 35.94], [-3.11, -4.97, 35.9], [-2.66, -2.91, 35.63], [1.22, -2.49, 35.64], [-0.62, -3.55, 35.37], [4.02, -11.52, 35.33], [0.53, -1.09, 34.22], [5.17, -9.04, 34.15], [1.05, -13.23, 33.93], [3.34, -10.11, 33.91], [1.51, -11.16, 33.64], [-3.08, -3.17, 33.6], [4.23, -11.41, 32.49], [-0.34, -3.41, 32.4], [0.13, -1.35, 32.18], [-2.2, -4.44, 32.15], [-3.97, -5.61, 31.96], [0.65, -13.51, 31.9], [-2.92, -2.9, 30.83], [1.85, -11.22, 30.83], [3.88, -11.67, 30.28], [-0.05, -12.0, 30.36], [4.35, -9.63, 30.28], [-0.26, -1.43, 30.16], [0.77, -13.37, 29.15], [-3.35, -6.98, 40.75], [-1.36, -7.34, 40.98], [0.94, -4.33, 40.82], [-0.75, -5.4, 40.43], [0.42, -8.01, 40.28], [1.79, -5.79, 39.41], [3.37, -8.33, 39.28], [-2.33, -9.86, 39.2], [1.52, -9.4, 39.08], [-0.34, -10.49, 38.9], [-1.87, -7.85, 38.85], [0.9, -8.0, 37.66], [-0.65, -5.34, 37.61], [1.39, -5.93, 37.37], [-2.48, -6.37, 37.39], [1.84, -3.86, 37.11], [3.4, -6.52, 37.04], [-1.6, -7.66, 35.94], [-0.03, -10.3, 35.9], [0.42, -8.24, 35.63], [4.3, -7.82, 35.64], [2.46, -8.87, 35.37], [0.94, -6.19, 35.33], [3.61, -6.42, 34.22], [2.1, -3.72, 34.17], [-2.02, -7.92, 33.94], [0.27, -4.77, 33.91], [-1.55, -5.84, 33.66], [-0.0, -8.52, 33.59], [1.15, -6.08, 32.52], [2.7, -8.76, 32.38], [3.18, -6.71, 32.18], [0.86, -9.77, 32.07], [-0.92, -10.9, 31.88], [-2.47, -8.2, 31.94], [0.12, -8.14, 30.81], [-1.24, -5.79, 30.86], [0.76, -6.2, 30.29], [-3.06, -6.7, 30.41], [1.28, -4.18, 30.32], [2.71, -6.84, 30.17], [-2.13, -8.15, 29.27]], "relaxed_positions_A": [[-0.05, -7.13, 7.02], [-2.0, -8.25, 8.91], [-0.07, -4.77, 8.86], [2.04, -5.92, 10.45], [-2.07, -5.92, 10.44], [0.07, -7.06, 12.04], [1.98, -3.59, 12.0], [0.0, -4.73, 14.13], [-2.05, -8.29, 14.13], [-2.05, -5.92, 16.24], [2.05, -5.92, 16.24], [-4.1, -7.1, 17.81], [0.0, -7.1, 17.81], [0.0, -4.73, 19.38], [-2.05, -8.29, 19.38], [2.05, -5.92, 21.48], [-2.05, -5.92, 21.48], [0.02, -7.07, 23.84], [-3.85, -7.03, 23.59], [-1.99, -8.34, 25.04], [-0.44, -3.55, 25.99], [3.7, -6.57, 27.95], [-2.34, -6.8, 27.22], [0.69, -6.28, 27.44], [-2.1, -3.58, 7.02], [-4.05, -4.7, 8.91], [4.03, -11.87, 8.86], [-0.01, -2.37, 10.45], [2.03, -13.03, 10.44], [-1.99, -3.51, 12.04], [6.08, -10.69, 12.0], [-2.05, -1.18, 14.13], [-4.1, -4.73, 14.13], [-4.1, -2.37, 16.24], [0.0, -2.37, 16.24], [-6.15, -3.55, 17.81], [-2.05, -3.55, 17.81], [-2.05, -1.18, 19.38], [-4.1, -4.73, 19.38], [0.0, -2.37, 21.48], [-4.1, -2.37, 21.48], [-2.25, -3.45, 23.82], [0.01, -0.22, 23.82], [-4.1, -4.81, 25.12], [4.13, -11.69, 25.76], [0.73, -2.72, 28.41], [1.85, -12.97, 26.88], [-2.21, -4.14, 28.43], [2.0, -10.69, 7.02], [0.05, -11.8, 8.91], [1.98, -8.32, 8.86], [4.09, -9.47, 10.45], [-0.02, -9.48, 10.44], [2.12, -10.61, 12.04], [4.03, -7.14, 12.0], [2.05, -8.29, 14.13], [0.0, -11.84, 14.13], [0.0, -9.47, 16.24], [4.1, -9.47, 16.24], [-2.05, -10.65, 17.81], [2.05, -10.65, 17.81], [2.05, -8.29, 19.38], [0.0, -11.84, 19.38], [4.1, -9.47, 21.48], [0.0, -9.47, 21.48], [1.88, -10.72, 23.56], [-2.07, -10.73, 23.3], [0.03, -11.84, 25.2], [2.03, -8.37, 24.89], [4.83, -9.77, 27.67], [0.27, -9.52, 26.51], [1.69, -9.31, 28.75], [-0.32, -12.31, 40.72], [1.68, -12.67, 40.95], [3.98, -9.66, 40.78], [2.28, -10.73, 40.4], [-2.69, -2.69, 40.25], [4.82, -11.12, 39.37], [0.26, -3.01, 39.25], [-5.44, -4.54, 39.17], [-1.59, -4.08, 39.05], [-3.46, -5.16, 38.87], [1.17, -13.19, 38.82], [-2.21, -2.67, 37.63], [2.39, -10.67, 37.58], [4.43, -11.26, 37.34], [0.55, -11.7, 37.35], [4.88, -9.19, 37.08], [0.29, -1.2, 37.01], [1.44, -12.99, 35.91], [-3.14, -4.98, 35.87], [-2.69, -2.92, 35.6], [1.19, -2.5, 35.6], [-0.66, -3.55, 35.34], [3.98, -11.52, 35.3], [0.52, -1.06, 34.18], [5.15, -9.04, 34.13], [1.04, -13.22, 33.88], [3.32, -10.11, 33.86], [1.49, -11.15, 33.61], [-3.1, -3.19, 33.55], [4.24, -11.42, 32.44], [-0.35, -3.4, 32.38], [0.13, -1.34, 32.13], [-2.21, -4.43, 32.12], [-3.99, -5.61, 31.88], [0.63, -13.49, 31.85], [-2.95, -2.89, 30.84], [1.83, -11.18, 30.78], [3.87, -11.68, 30.24], [-0.05, -12.02, 30.32], [4.3, -9.63, 30.2], [-0.23, -1.38, 30.11], [0.69, -13.39, 29.05], [-3.39, -6.99, 40.72], [-1.4, -7.34, 40.95], [0.9, -4.33, 40.78], [-0.79, -5.4, 40.4], [0.38, -8.02, 40.25], [1.75, -5.79, 39.37], [3.33, -8.33, 39.25], [-2.37, -9.87, 39.17], [1.49, -9.41, 39.05], [-0.38, -10.49, 38.87], [-1.9, -7.86, 38.82], [0.86, -8.0, 37.63], [-0.69, -5.35, 37.58], [1.35, -5.93, 37.34], [-2.52, -6.37, 37.35], [1.8, -3.86, 37.08], [3.37, -6.53, 37.01], [-1.64, -7.66, 35.91], [-0.07, -10.31, 35.87], [0.38, -8.24, 35.6], [4.26, -7.82, 35.6], [2.42, -8.88, 35.34], [0.91, -6.2, 35.3], [3.61, -6.41, 34.18], [2.09, -3.73, 34.15], [-2.03, -7.91, 33.89], [0.24, -4.77, 33.87], [-1.57, -5.83, 33.61], [-0.01, -8.53, 33.54], [1.15, -6.09, 32.47], [2.71, -8.75, 32.37], [3.17, -6.7, 32.14], [0.86, -9.77, 32.05], [-0.95, -10.93, 31.81], [-2.46, -8.2, 31.86], [0.12, -8.13, 30.79], [-1.23, -5.77, 30.83], [0.77, -6.19, 30.24], [-3.04, -6.7, 30.34], [1.27, -4.17, 30.27], [2.74, -6.82, 30.12], [-2.11, -8.17, 29.21]], "largest_force_eV_per_A": 0.057}, "notes_on_the_results": {"warnings": ["TlBiS₂'s bare levels, and so the dipole, are those of its partly filled plane, and may be far from a real surface's. So may the line-up, where the crystals hardly bond.", "Spin–orbit coupling may close or invert TlBiS₂'s gap, so its edges may be out by a few tenths of an eV.", "The Fermi level has reached r²SCAN's own conduction band, whose carriers hold it back, so the barriers are less sure. The edges are read just behind the relaxed atoms.", "The joined cell has rearranged, moving an atom of S in TlBiS₂ by 2.2 Å, and another search could end elsewhere.", "The crystals have begun to react or mix, and the values include that. These atoms have lost at least half of their shortest bonds to their own crystal, and are bonded to the other: 1 S of TlBiS₂ (from Bi to W).", "The comparison with measurements had no search of the whole zone, and took every spin–orbit shift from r²SCAN, so it doesn't test how the edges of TlBiS₂ are found here."], "why_null": "Values of electron_barrier_eV, hole_barrier_eV, interface_dipole_eV and other_endings that aren't known to be sound are left out."}, "run_times": ["structure search with the learned potential PET-MAD and D3 (156 atoms): 274 s on 16 vCPUs (Intel Xeon).", "r²SCAN+rVV10 potentials and edges of a bulk crystal in our DFT code (4 atoms): 7 s on 16 vCPUs (Intel Xeon).", "HSE06 band edges of a bulk crystal in our DFT code (4 atoms): 9 s on 16 vCPUs (Intel Xeon).", "r²SCAN+rVV10 relaxation of a slab in our DFT code, 7 runs (72 to 156 atoms): 68 to 801 s each on 16 vCPUs (AMD EPYC, Intel Xeon).", "r²SCAN+rVV10 single point of a slab in our DFT code, 3 runs (156 atoms): 302 to 343 s each on 60 vCPUs (AMD EPYC, Intel Xeon).", "r²SCAN+rVV10 single point of a slab in our DFT code, 4 runs (72 to 84 atoms): 103 to 156 s each on 16 vCPUs (AMD EPYC).", "HSE06 band edges of TlBiS₂, at listed points and over the zone, in our DFT code (4 atoms): 13 s on 16 vCPUs (AMD EPYC).", "HSE06 band edges of TlBiS₂ over the zone, without and with spin–orbit coupling, each started from r²SCAN, in our DFT code (4 atoms): 46 s on 16 vCPUs (Intel Xeon)."]}